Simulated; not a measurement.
{"material": "P4₁2₁2 SiO₂(101) on Pnnm CaBr₂(110)", "family": "junctions of semiconductors and insulators", "design": {"substrate": "CaBr2", "film": "SiO2 P4_12_12", "fit": 1}, "method": "One abrupt interface between two stoichiometric slabs in vacuum, at 0 K, with the film strained to the substrate. Indices are on the axes of each space group's standard setting. Each crystal was relaxed beforehand in r²SCAN+rVV10 in VASP. The learned potential PET-MAD ranked its faces and endings, and with D3 chose the arrangement, and but for magnetic metals and some other magnets set the film's thinning and inner displacements and each slab's far face, which DFT holds as they are. r²SCAN+rVV10 in our DFT code (PAW, 480 eV, dipole correction) relaxed up to 6 Å on each side of the interface, and the same atoms of each slab alone, for up to three pairs of endings. The values are those of the pair with the highest work of separation less the cost of its two cuts, which is the potential's less what the bare slabs gain in DFT. Band edges are those of the unstrained bulk crystals in HSE06, plus any spin–orbit shift from r²SCAN in VASP, lined up by the atoms' potentials in each slab's middle, and followed to the interface along any field there.", "check_against_measurements": {"summary": "The valence offsets were compared with published measurements on 103 pairs, whatever face was measured, and the conduction offsets on 40, many of them derived from measured gaps. They were 0.91 and 0.93 eV off (root mean square). Half of the valence offsets were within 0.38 eV, but 19 missed by over 1 eV, and the worst by 3.9 eV. Sorted afterwards, those with a face that is said to be made neutral by a partly filled plane, or with a warning of a field, did no better than predicting no change, and those with a gap of over 6 eV were about 1.2 eV off. The work and the dipole are unchecked. About a fifth of the library was added after this comparison: most of its magnets, ordered alloys and semimetals, every crystal of over 24 atoms, and those with Pr, Nd or a noble gas.", "properties": {"valence offset": {"bar": "missed, with a mean error in a change of 0.92 eV, against a bar of 0.35 and 1.76 for predicting no change", "least_change_taken_as_resolved": "0.95 eV"}, "conduction offset": {"bar": "missed, with a mean error in a change of 0.70 eV, against a bar of 0.35 and 1.42 for predicting no change", "least_change_taken_as_resolved": "0.95 eV"}}}, "warnings": ["Nothing tests how far the two crystals would react in time, or whether this interface could be grown. Other faces, endings or oxygen contents can give very different values."], "caution": "Some of these results are doubtful; see the notes after them.", "substrate": {"formula": "CaBr2", "space_group": "Pnnm", "lattice_lengths_A": [6.596, 6.896, 4.333], "face": "(110)", "cells_in_the_ending": 1, "outer_planes_before_relaxing": "Br, Ca₂Br at 1.8 Å, Br at 2.1 Å", "on_the_relaxed_bare_face": "each element's outermost atom lies at a depth of 0.0 Å for Br and 1.7 Å for Ca", "hse06_gap_eV": 5.89, "r2scan_rvv10_gap_without_spin_orbit_coupling_eV": 5.06, "spin_orbit_coupling_included": true, "bare_ionisation_energy_eV": 8.13, "bare_electron_affinity_eV": 2.25}, "film": {"formula": "SiO2", "space_group": "P4_12_12", "lattice_lengths_A": [4.954, 4.954, 6.855], "face": "(101)", "cells_in_the_ending": 1, "outer_planes_before_relaxing": "O, SiO at 1.5 Å, SiO₂ at 2.0 Å, SiO₂ at 2.5 Å", "on_the_relaxed_bare_face": "each element's outermost atom lies at a depth of 0.0 Å for O and 1.1 Å for Si", "note": "The lattice lengths are the unstrained crystal's, and the bare levels the strained film's.", "hse06_gap_eV": 7.56, "r2scan_rvv10_gap_without_spin_orbit_coupling_eV": 6.27, "spin_orbit_coupling_included": false, "bare_ionisation_energy_eV": 11.61, "bare_electron_affinity_eV": 4.05}, "fit": "2 cells of SiO₂(101) on 2 of CaBr₂(110), with [10-1] along [001], in 82.7 Å² and 168 atoms; the film is strained by +2.5% and −3.7% in the plane and +0.5% along its normal", "values": {"valence_offset_eV": -1.53, "conduction_offset_eV": 0.14, "work_of_separation_J_per_m2": 1.74, "shortest_distance_across_A": 2.1, "interface_dipole_eV": 1.94, "alignment": "between types I and II, as the two conduction edges are nearly level"}, "standard_errors": {}, "definitions": {"valence_offset_eV": "The film's valence edge less the substrate's.", "conduction_offset_eV": "The film's conduction edge less the substrate's.", "work_of_separation_J_per_m2": "The energy to part the interface into two relaxed slabs, with the film still strained.", "shortest_distance_across_A": "The shortest distance between an atom of the substrate and one of the film.", "interface_dipole_eV": "How far joining raises the film's levels against the substrate's, from where a common vacuum level puts them."}, "search": ["the learned potential PET-MAD, with D3's dispersion, relaxed 32 placings, and has a work of separation of 1.71 J/m² for this one", "CaBr₂ ends, before relaxing and in one cell of its face, in Br, Ca₂Br at 1.8 Å, Br at 2.1 Å", "SiO₂ ends, before relaxing and in one cell of its face, in O, SiO at 1.5 Å, SiO₂ at 2.0 Å, SiO₂ at 2.5 Å", "SiO₂ is chiral, and the search may have laid it in either hand"], "other_endings": [], "bonding": "shortest distance across 2.10 Å (O–Ca, the film's atom first); contacts within 1.17 times their covalent radii and 0.7 Å of both atoms' shortest: O–Ca 3.6 per nm² at 2.10–2.25 Å, Si–Br 2.4 per nm² at 2.22–2.24 Å", "structure": {"cell_A": [[8.666, 0.0, 0.0], [0.0, 9.543, 0.0], [0.0, 0.0, 51.84]], "symbols": "Br Br Ca Ca Br Br Br Br Ca Ca Br Br Br Br Ca Ca Br Br Br Br Ca Ca Br Br Br Br Ca Ca Br Br Br Br Ca Ca Br Br Br Br Ca Ca Br Br Br Br Ca Ca Br Br O Si O O Si O O Si O O Si O O Si O O Si O O Si O O Si O O Si O O Si O O Si O O Si O O Si O O Si O O Si O O Si O O Si O O Si O O Si O O Si O O Si O O Si O O Si O O Si O O Si O O Si O O Si O O Si O O Si O O Si O O Si O O Si O O Si O O Si O O Si O O Si O O Si O O Si O O Si O O Si O", "substrate_atoms": 48, "positions_from_the_learned_potential_A": [[8.66, 9.34, 6.51], [2.17, 5.94, 7.75], [0.0, 4.18, 8.49], [2.16, 8.95, 8.26], [2.17, 2.34, 8.81], [8.67, 8.63, 10.25], [8.67, 4.7, 11.24], [2.17, 1.47, 12.86], [0.0, 9.12, 13.1], [2.17, 4.35, 13.1], [2.17, 7.22, 13.35], [0.0, 4.19, 15.01], [0.0, 9.49, 15.97], [2.17, 6.45, 17.63], [0.0, 4.56, 17.87], [2.17, 9.33, 17.87], [2.17, 2.67, 18.12], [8.57, 0.11, 19.82], [8.36, 4.5, 20.65], [2.59, 1.4, 22.18], [0.41, 9.46, 23.33], [1.81, 4.2, 22.73], [1.95, 7.15, 22.21], [8.01, 2.56, 23.55], [4.33, 9.34, 6.51], [6.5, 5.94, 7.75], [4.33, 4.18, 8.49], [6.5, 8.95, 8.26], [6.5, 2.34, 8.81], [4.33, 8.63, 10.25], [4.33, 4.7, 11.24], [6.5, 1.47, 12.86], [4.33, 9.12, 13.1], [6.5, 4.35, 13.1], [6.5, 7.22, 13.35], [4.33, 4.19, 15.01], [4.33, 9.49, 15.97], [6.5, 6.45, 17.63], [4.33, 4.56, 17.87], [6.5, 9.33, 17.87], [6.5, 2.67, 18.12], [4.41, 9.4, 19.67], [4.45, 4.3, 20.85], [6.37, 9.0, 22.57], [3.77, 8.8, 23.71], [6.48, 2.21, 21.14], [5.03, 6.27, 24.82], [4.7, 2.0, 24.85], [7.43, 1.84, 45.33], [8.2, 1.44, 44.06], [1.21, 1.69, 44.03], [8.13, 4.64, 43.56], [4.18, 4.47, 43.19], [3.8, 1.22, 43.26], [2.91, 3.57, 43.27], [2.36, 2.04, 43.02], [7.64, 2.22, 42.67], [5.61, 3.95, 42.93], [7.27, 3.76, 42.58], [1.95, 1.88, 41.48], [7.4, 4.24, 41.05], [2.39, 1.65, 39.95], [3.97, 2.0, 39.89], [2.13, 4.87, 39.57], [7.02, 4.62, 39.55], [6.54, 1.38, 39.46], [5.75, 3.77, 39.04], [5.26, 2.23, 38.95], [1.47, 2.49, 38.93], [8.32, 4.39, 38.61], [1.23, 4.03, 38.53], [4.85, 1.88, 37.43], [1.74, 4.27, 37.03], [5.36, 1.64, 35.92], [6.94, 2.0, 35.84], [5.11, 4.87, 35.53], [1.33, 4.62, 35.51], [0.85, 1.38, 35.42], [0.05, 3.77, 35.01], [8.24, 2.23, 34.91], [4.45, 2.49, 34.89], [2.62, 4.39, 34.58], [4.2, 4.03, 34.5], [7.82, 1.88, 33.4], [4.72, 4.27, 32.99], [8.33, 1.64, 31.89], [1.24, 2.0, 31.81], [8.08, 4.87, 31.5], [4.3, 4.62, 31.48], [3.82, 1.38, 31.39], [3.03, 3.77, 30.97], [2.54, 2.23, 30.88], [7.42, 2.49, 30.86], [5.6, 4.39, 30.54], [7.17, 4.03, 30.48], [2.09, 1.91, 29.37], [7.71, 4.26, 28.98], [2.57, 1.65, 27.86], [4.18, 1.97, 27.85], [2.37, 4.84, 27.45], [7.32, 4.6, 27.47], [6.72, 1.34, 27.26], [5.98, 3.78, 27.02], [5.46, 2.27, 26.93], [1.73, 2.48, 26.77], [8.57, 4.37, 26.52], [1.51, 4.04, 26.3], [1.97, 4.33, 24.83], [7.43, 6.61, 45.33], [8.2, 6.21, 44.06], [1.21, 6.46, 44.03], [8.13, 9.41, 43.56], [4.18, 9.24, 43.19], [3.8, 5.99, 43.26], [2.91, 8.34, 43.27], [2.36, 6.81, 43.02], [7.64, 6.99, 42.67], [5.61, 8.72, 42.93], [7.27, 8.53, 42.58], [1.95, 6.65, 41.48], [7.4, 9.02, 41.05], [2.39, 6.42, 39.95], [3.97, 6.77, 39.89], [2.13, 0.1, 39.57], [7.02, 9.39, 39.55], [6.54, 6.15, 39.46], [5.75, 8.54, 39.04], [5.26, 7.0, 38.95], [1.47, 7.26, 38.93], [8.32, 9.16, 38.61], [1.23, 8.8, 38.53], [4.85, 6.65, 37.43], [1.74, 9.04, 37.03], [5.36, 6.41, 35.92], [6.94, 6.77, 35.84], [5.11, 0.1, 35.53], [1.33, 9.39, 35.51], [0.85, 6.15, 35.42], [0.05, 8.54, 35.01], [8.24, 7.0, 34.91], [4.45, 7.26, 34.89], [2.62, 9.16, 34.58], [4.2, 8.8, 34.5], [7.82, 6.65, 33.4], [4.72, 9.04, 32.99], [8.33, 6.41, 31.89], [1.24, 6.77, 31.81], [8.08, 0.1, 31.5], [4.3, 9.39, 31.48], [3.82, 6.15, 31.39], [3.03, 8.54, 30.97], [2.54, 7.0, 30.88], [7.42, 7.26, 30.86], [5.59, 9.16, 30.54], [7.17, 8.8, 30.46], [2.13, 6.63, 29.37], [7.61, 9.02, 28.92], [2.59, 6.37, 27.85], [4.18, 6.75, 27.77], [2.32, 0.09, 27.52], [7.23, 9.36, 27.4], [6.81, 6.15, 27.41], [5.95, 8.49, 26.85], [5.51, 6.94, 26.91], [1.7, 7.25, 26.85], [8.52, 9.12, 26.46], [1.47, 8.8, 26.42], [1.93, 9.07, 24.93]], "relaxed_positions_A": [[8.66, 9.34, 6.51], [2.17, 5.94, 7.75], [0.0, 4.18, 8.49], [2.16, 8.95, 8.26], [2.17, 2.34, 8.81], [8.67, 8.63, 10.25], [8.67, 4.7, 11.24], [2.17, 1.47, 12.86], [0.0, 9.12, 13.1], [2.17, 4.35, 13.1], [2.17, 7.22, 13.35], [0.0, 4.19, 15.01], [0.0, 9.49, 15.97], [2.17, 6.45, 17.63], [0.0, 4.56, 17.87], [2.17, 9.33, 17.87], [2.17, 2.67, 18.12], [8.56, 0.12, 19.87], [8.37, 4.5, 20.66], [2.62, 1.42, 22.17], [0.43, 9.44, 23.22], [1.8, 4.19, 22.73], [1.98, 7.14, 22.17], [8.01, 2.53, 23.55], [4.33, 9.34, 6.51], [6.5, 5.94, 7.75], [4.33, 4.18, 8.49], [6.5, 8.95, 8.26], [6.5, 2.34, 8.81], [4.33, 8.63, 10.25], [4.33, 4.7, 11.24], [6.5, 1.47, 12.86], [4.33, 9.12, 13.1], [6.5, 4.35, 13.1], [6.5, 7.22, 13.35], [4.33, 4.19, 15.01], [4.33, 9.49, 15.97], [6.5, 6.45, 17.63], [4.33, 4.56, 17.87], [6.5, 9.33, 17.87], [6.5, 2.67, 18.12], [4.42, 9.38, 19.68], [4.46, 4.31, 20.87], [6.37, 8.96, 22.62], [3.75, 8.79, 23.7], [6.48, 2.2, 21.12], [4.99, 6.27, 24.84], [4.68, 1.98, 24.85], [7.41, 1.83, 45.32], [8.18, 1.43, 44.05], [1.19, 1.68, 44.02], [8.11, 4.63, 43.55], [4.16, 4.46, 43.18], [3.78, 1.21, 43.25], [2.89, 3.56, 43.26], [2.33, 2.03, 43.01], [7.62, 2.21, 42.66], [5.59, 3.94, 42.92], [7.24, 3.75, 42.57], [1.93, 1.87, 41.47], [7.37, 4.24, 41.04], [2.37, 1.64, 39.94], [3.95, 1.99, 39.88], [2.11, 4.86, 39.56], [7.0, 4.61, 39.54], [6.52, 1.37, 39.45], [5.72, 3.76, 39.03], [5.24, 2.22, 38.94], [1.45, 2.48, 38.92], [8.29, 4.38, 38.6], [1.2, 4.02, 38.52], [4.83, 1.87, 37.42], [1.72, 4.26, 37.02], [5.34, 1.63, 35.91], [6.91, 1.99, 35.83], [5.08, 4.86, 35.52], [1.31, 4.61, 35.5], [0.82, 1.37, 35.41], [0.03, 3.76, 35.0], [8.21, 2.22, 34.9], [4.42, 2.48, 34.88], [2.6, 4.38, 34.56], [4.18, 4.02, 34.49], [7.8, 1.87, 33.39], [4.69, 4.26, 32.98], [8.31, 1.63, 31.88], [1.22, 1.99, 31.8], [8.05, 4.86, 31.49], [4.28, 4.61, 31.47], [3.8, 1.37, 31.38], [3.0, 3.76, 30.96], [2.52, 2.22, 30.87], [7.4, 2.48, 30.85], [5.57, 4.38, 30.53], [7.15, 4.02, 30.46], [2.07, 1.88, 29.36], [7.69, 4.25, 28.97], [2.57, 1.66, 27.85], [4.17, 2.0, 27.85], [2.37, 4.85, 27.44], [7.31, 4.61, 27.46], [6.71, 1.35, 27.28], [5.98, 3.79, 27.0], [5.45, 2.28, 26.92], [1.71, 2.5, 26.78], [8.57, 4.4, 26.51], [1.5, 4.05, 26.29], [1.96, 4.34, 24.82], [7.41, 6.6, 45.32], [8.18, 6.2, 44.05], [1.19, 6.45, 44.02], [8.11, 9.4, 43.55], [4.16, 9.24, 43.18], [3.78, 5.98, 43.25], [2.89, 8.33, 43.26], [2.33, 6.8, 43.01], [7.62, 6.98, 42.66], [5.59, 8.71, 42.92], [7.24, 8.52, 42.57], [1.93, 6.64, 41.47], [7.37, 9.01, 41.04], [2.37, 6.41, 39.94], [3.95, 6.76, 39.88], [2.11, 0.09, 39.56], [7.0, 9.38, 39.54], [6.52, 6.14, 39.45], [5.72, 8.53, 39.03], [5.24, 6.99, 38.94], [1.45, 7.25, 38.92], [8.29, 9.15, 38.6], [1.2, 8.79, 38.52], [4.83, 6.64, 37.42], [1.72, 9.03, 37.02], [5.34, 6.41, 35.91], [6.91, 6.76, 35.83], [5.08, 0.09, 35.52], [1.31, 9.38, 35.5], [0.82, 6.14, 35.41], [0.03, 8.53, 35.0], [8.21, 6.99, 34.9], [4.42, 7.25, 34.88], [2.6, 9.15, 34.56], [4.18, 8.79, 34.49], [7.8, 6.64, 33.39], [4.69, 9.03, 32.98], [8.31, 6.41, 31.88], [1.22, 6.76, 31.8], [8.05, 0.09, 31.49], [4.28, 9.38, 31.47], [3.8, 6.14, 31.38], [3.0, 8.53, 30.96], [2.52, 6.99, 30.87], [7.4, 7.25, 30.85], [5.57, 9.15, 30.53], [7.14, 8.79, 30.45], [2.1, 6.63, 29.36], [7.6, 9.02, 28.92], [2.58, 6.38, 27.84], [4.18, 6.77, 27.79], [2.34, 0.1, 27.47], [7.22, 9.37, 27.4], [6.79, 6.15, 27.41], [5.94, 8.5, 26.85], [5.5, 6.96, 26.91], [1.7, 7.26, 26.83], [8.52, 9.13, 26.47], [1.46, 8.8, 26.39], [1.9, 9.06, 24.88]], "largest_force_eV_per_A": 0.042}, "notes_on_the_results": {"warnings": ["Alone, the slab of SiO₂ has states deep in its gap, as a face that isn't fully reconstructed does. Its bare levels, the dipole and the work may therefore be far from a real surface's, and so may the line-up where the crystals hardly bond.", "The joined cell has rearranged, moving an atom of Ca in CaBr₂ by 3.0 Å, and another search could end elsewhere.", "The crystals have begun to react or mix, and the values include that. These atoms have lost at least half of their shortest bonds to their own crystal, and are bonded to the other: 2 Br of CaBr₂ (from Ca to Si).", "In the joined cell, through much of the slab of CaBr₂, some distances between neighbours have changed by about 0.4 Å beyond any strain, so it may no longer have the structure that is named."]}, "run_times": ["structure search with the learned potential PET-MAD and D3 (168 atoms): 738 s on 16 vCPUs (AMD EPYC).", "r²SCAN+rVV10 potentials and edges of a bulk crystal in our DFT code, 2 runs (6 to 12 atoms): 4 s each on 16 vCPUs (AMD EPYC).", "HSE06 band edges of a bulk crystal in our DFT code, 2 runs (6 to 12 atoms): 7 to 8 s each on 16 vCPUs (AMD EPYC).", "r²SCAN+rVV10 relaxation of a slab in our DFT code, 3 runs (48 to 168 atoms): 73 to 212 s each on 16 vCPUs (Intel Xeon).", "r²SCAN+rVV10 single point of a slab in our DFT code, 3 runs (48 to 168 atoms): 22 to 186 s each on 16 vCPUs (Intel Xeon)."]}